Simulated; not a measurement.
{"material": "I4/mmm Sr₂TiO₄(001) on Fm-3m Na₂S(111)", "family": "junctions of semiconductors and insulators", "design": {"substrate": "Na2S", "film": "Sr2TiO4", "fit": 1}, "method": "One abrupt interface between two stoichiometric slabs in vacuum, at 0 K, with the film strained to the substrate. Indices are on the axes of each space group's standard setting. Each crystal was relaxed beforehand in r²SCAN+rVV10 in VASP. The learned potential PET-MAD ranked its faces and endings, and with D3 chose the arrangement, and but for magnetic metals and some other magnets set the film's thinning and inner displacements and each slab's far face, which DFT holds as they are. r²SCAN+rVV10 in our DFT code (PAW, 480 eV, dipole correction) relaxed up to 6 Å on each side of the interface, and the same atoms of each slab alone, for up to three pairs of endings. The values are those of the pair with the highest work of separation less the cost of its two cuts, which is the potential's less what the bare slabs gain in DFT. Band edges are those of the unstrained bulk crystals in HSE06, plus any spin–orbit shift from r²SCAN in VASP, lined up by the atoms' potentials in each slab's middle, and followed to the interface along any field there.", "check_against_measurements": {"summary": "The valence offsets were compared with published measurements on 103 pairs, whatever face was measured, and the conduction offsets on 40, many of them derived from measured gaps. They were 0.91 and 0.93 eV off (root mean square). Half of the valence offsets were within 0.38 eV, but 19 missed by over 1 eV, and the worst by 3.9 eV. Sorted afterwards, those with a face that is said to be made neutral by a partly filled plane, or with a warning of a field, did no better than predicting no change, and those with a gap of over 6 eV were about 1.2 eV off. The work and the dipole are unchecked. About a fifth of the library was added after this comparison: most of its magnets, ordered alloys and semimetals, every crystal of over 24 atoms, and those with Pr, Nd or a noble gas.", "properties": {"valence offset": {"bar": "missed, with a mean error in a change of 0.92 eV, against a bar of 0.35 and 1.76 for predicting no change", "least_change_taken_as_resolved": "0.95 eV"}, "conduction offset": {"bar": "missed, with a mean error in a change of 0.70 eV, against a bar of 0.35 and 1.42 for predicting no change", "least_change_taken_as_resolved": "0.95 eV"}}}, "known_limit": "Our DFT code often warns that a k-mesh, which is shifted off Γ, lacks the crystal's symmetry. For 107 bulk crystals with that warning, the HSE06 gaps were within 0.1 eV of VASP's. Its effect on the slabs is untested.", "warnings": ["Nothing tests how far the two crystals would react in time, or whether this interface could be grown. Other faces, endings or oxygen contents can give very different values."], "substrate": {"formula": "Na2S", "space_group": "Fm-3m", "lattice_lengths_A": [6.476, 6.476, 6.476], "face": "(111)", "cells_in_the_ending": 1, "outer_planes_before_relaxing": "Na, S at 0.9 Å, Na at 1.9 Å", "on_the_relaxed_bare_face": "each element's outermost atom lies at a depth of 0.0 Å for Na and 0.8 Å for S", "hse06_gap_eV": 3.59, "r2scan_rvv10_gap_without_spin_orbit_coupling_eV": 3.07, "spin_orbit_coupling_included": false, "bare_ionisation_energy_eV": 4.67, "bare_electron_affinity_eV": 1.08}, "film": {"formula": "Sr2TiO4", "space_group": "I4/mmm", "lattice_lengths_A": [3.881, 3.881, 12.579], "face": "(001)", "cells_in_the_ending": 1, "outer_planes_before_relaxing": "SrO, TiO₂ at 2.0 Å", "on_the_relaxed_bare_face": "each element's outermost atom lies at a depth of 0.0 Å for O, 0.2 Å for Sr and 1.9 Å for Ti", "note": "The lattice lengths are the unstrained crystal's, and the bare levels the strained film's.", "hse06_gap_eV": 3.53, "r2scan_rvv10_gap_without_spin_orbit_coupling_eV": 2.43, "spin_orbit_coupling_included": true, "bare_ionisation_energy_eV": 4.86, "bare_electron_affinity_eV": 1.32}, "fit": "6 cells of Sr₂TiO₄(001) on 5 of Na₂S(111), with [100] along [1-21], in 90.8 Å² and 201 atoms; the film is strained by +2.2% and −1.7% in the plane and +0.0% along its normal", "values": {"valence_offset_eV": 0.0, "conduction_offset_eV": -0.05, "work_of_separation_J_per_m2": 0.7, "shortest_distance_across_A": 2.24, "interface_dipole_eV": 0.19, "alignment": "between types I and II, as the two valence edges are nearly level"}, "standard_errors": {}, "definitions": {"valence_offset_eV": "The film's valence edge less the substrate's.", "conduction_offset_eV": "The film's conduction edge less the substrate's.", "work_of_separation_J_per_m2": "The energy to part the interface into two relaxed slabs, with the film still strained.", "shortest_distance_across_A": "The shortest distance between an atom of the substrate and one of the film.", "interface_dipole_eV": "How far joining raises the film's levels against the substrate's, from where a common vacuum level puts them."}, "search": ["the learned potential PET-MAD, with D3's dispersion, relaxed 32 placings, and has a work of separation of 0.81 J/m² for this one", "Na₂S ends, before relaxing and in one cell of its face, in Na, S at 0.9 Å, Na at 1.9 Å", "Sr₂TiO₄ ends, before relaxing and in one cell of its face, in SrO, TiO₂ at 2.0 Å"], "other_endings": [], "bonding": "shortest distance across 2.24 Å (O–Na, the film's atom first); contacts within 1.17 times their covalent radii and 0.7 Å of both atoms' shortest: O–Na 5.5 per nm² at 2.24–2.34 Å, Sr–S 4.4 per nm² at 3.23–3.33 Å", "structure": {"cell_A": [[0.0, 7.931, 0.0], [-11.448, -3.966, 0.0], [0.0, 0.0, 50.4]], "symbols": "Na S Na Na S Na Na S Na Na S Na Na S Na Na S Na Na S Na Na S Na Na S Na Na S Na Na S Na Na S Na Na S Na Na S Na Na S Na Na S Na Na S Na Na S Na Na S Na Na S Na Na S Na Na S Na Na S Na Na S Na Na S Na O Sr Ti O O Sr O O Sr Ti O O Sr O O Sr Ti O O Sr O O Sr Ti O O Sr O O Sr Ti O O Sr O O Sr Ti O O Sr O O Sr Ti O O Sr O O Sr Ti O O Sr O O Sr Ti O O Sr O O Sr Ti O O Sr O O Sr Ti O O Sr O O Sr Ti O O Sr O O Sr Ti O O Sr O O Sr Ti O O Sr O O Sr Ti O O Sr O O Sr Ti O O Sr O O Sr Ti O O Sr O O Sr Ti O O Sr O", "substrate_atoms": 75, "positions_from_the_learned_potential_A": [[-6.86, 1.32, 7.53], [-9.15, 2.65, 8.39], [-11.44, -3.96, 9.36], [-9.16, 2.64, 11.22], [-11.45, 3.97, 12.15], [-6.87, 1.32, 13.08], [-11.45, 3.97, 14.95], [-6.87, 1.32, 15.89], [-9.16, 2.64, 16.82], [-6.87, 1.32, 18.69], [-9.16, 2.63, 19.64], [-11.41, 3.97, 20.54], [-9.15, 2.58, 22.49], [-9.16, 0.0, 23.48], [-6.49, 1.49, 24.24], [-2.28, 1.32, 7.53], [-4.57, 2.65, 8.39], [-6.86, 3.97, 9.36], [-4.59, 2.64, 11.22], [-6.87, 3.97, 12.15], [-2.29, 1.32, 13.08], [-6.87, 3.97, 14.95], [-2.29, 1.32, 15.89], [-4.58, 2.64, 16.82], [-2.29, 1.32, 18.69], [-4.58, 2.64, 19.61], [-6.9, 3.97, 20.54], [-4.57, 2.65, 22.34], [-4.44, 0.01, 23.33], [-2.07, 1.42, 24.15], [-4.57, 5.29, 7.53], [-6.86, -1.32, 8.39], [-9.15, 0.01, 9.36], [-6.87, -1.33, 11.22], [-9.16, 0.0, 12.15], [-4.58, 5.29, 13.08], [-9.16, 0.0, 14.95], [-4.58, 5.29, 15.89], [-6.87, -1.32, 16.82], [-4.58, 5.29, 18.69], [-6.87, -1.31, 19.64], [-9.16, 0.01, 20.59], [-6.88, -1.26, 22.39], [-6.92, 3.97, 23.32], [-4.8, 5.39, 24.15], [-9.15, -2.64, 7.53], [-11.44, -1.32, 8.39], [-2.28, 3.97, 9.36], [-0.01, 2.64, 11.22], [-2.29, 3.97, 12.15], [-9.16, -2.64, 13.08], [-2.29, 3.97, 14.95], [-9.16, -2.64, 15.89], [-0.0, 2.64, 16.82], [-9.16, -2.64, 18.69], [-11.45, -1.31, 19.64], [-2.31, 3.96, 20.53], [-11.43, -1.26, 22.39], [-11.39, 3.97, 23.32], [-9.15, -2.59, 24.14], [-11.44, 1.32, 7.53], [-2.28, 6.61, 8.39], [-4.57, 0.01, 9.36], [-2.3, 6.61, 11.22], [-4.58, 0.0, 12.15], [0.0, 5.29, 13.08], [-4.58, 0.0, 14.95], [-0.0, 5.29, 15.89], [-2.29, 6.61, 16.82], [-0.0, 5.29, 18.69], [-2.28, 6.61, 19.61], [-4.56, -0.0, 20.53], [-2.29, 6.62, 22.35], [-2.42, 3.97, 23.34], [-0.35, 5.44, 24.22], [-9.15, 1.65, 42.87], [-11.05, 3.64, 42.7], [-9.14, 1.66, 40.93], [-11.05, 1.65, 40.91], [-9.15, 3.63, 40.92], [-11.05, 3.64, 39.07], [-9.15, 1.65, 38.92], [-11.05, 3.64, 36.61], [-9.14, 1.65, 36.45], [-11.05, 3.64, 34.62], [-9.14, 3.64, 34.62], [-11.05, 1.65, 34.62], [-9.14, 1.65, 32.79], [-11.05, 3.64, 32.63], [-9.15, 1.65, 30.36], [-11.08, 3.59, 30.17], [-9.15, 1.65, 28.31], [-11.05, 1.65, 28.39], [-9.15, 3.66, 28.41], [-11.05, 3.68, 26.51], [-1.54, 1.66, 26.35], [-9.15, -2.32, 42.87], [-11.05, -0.32, 42.7], [-9.14, -2.31, 40.93], [-11.05, -2.31, 40.91], [-9.15, -0.33, 40.92], [-11.05, -0.33, 39.07], [-9.15, -2.31, 38.92], [-11.05, -0.33, 36.61], [-9.14, -2.31, 36.45], [-11.05, -0.33, 34.62], [-9.14, -0.33, 34.62], [-11.05, -2.31, 34.62], [-9.14, -2.31, 32.79], [-11.05, -0.33, 32.63], [-9.15, -2.26, 30.33], [-11.06, -0.3, 30.16], [-9.15, -2.35, 28.39], [-11.06, -2.3, 28.33], [-9.15, -0.32, 28.3], [-10.98, -0.41, 26.54], [-1.36, 5.62, 26.35], [-1.52, 5.62, 42.87], [-3.42, -0.32, 42.7], [-1.51, 5.62, 40.93], [-3.42, 5.62, 40.91], [-1.51, -0.33, 40.92], [-3.42, -0.33, 39.07], [-1.52, 5.62, 38.92], [-3.42, -0.33, 36.61], [-1.51, 5.62, 36.45], [-3.42, -0.33, 34.62], [-1.51, -0.33, 34.62], [-3.42, 5.62, 34.62], [-1.51, 5.62, 32.79], [-3.42, -0.33, 32.63], [-1.54, 5.63, 30.31], [-3.42, -0.34, 30.15], [-1.5, 5.63, 28.27], [-3.41, 5.62, 28.24], [-1.52, -0.33, 28.3], [-3.52, -0.32, 26.49], [-5.46, 1.67, 26.35], [-1.52, 1.65, 42.87], [-3.42, 3.64, 42.7], [-1.51, 1.66, 40.93], [-3.42, 1.65, 40.91], [-1.51, 3.63, 40.92], [-3.42, 3.64, 39.07], [-1.52, 1.65, 38.92], [-3.42, 3.64, 36.61], [-1.51, 1.65, 36.45], [-3.42, 3.64, 34.62], [-1.51, 3.64, 34.62], [-3.42, 1.65, 34.62], [-1.51, 1.65, 32.79], [-3.42, 3.64, 32.63], [-1.55, 1.65, 30.29], [-3.42, 3.64, 30.15], [-1.53, 1.64, 28.32], [-3.44, 1.66, 28.26], [-1.52, 3.63, 28.3], [-3.34, 3.62, 26.49], [-5.33, 5.64, 26.35], [-5.33, 5.62, 42.87], [-7.23, -0.32, 42.7], [-5.33, 5.62, 40.93], [-7.24, -2.31, 40.91], [-5.33, -0.33, 40.92], [-7.24, -0.33, 39.07], [-5.33, 5.62, 38.92], [-7.24, -0.33, 36.61], [-5.33, 5.62, 36.45], [-7.24, -0.33, 34.62], [-5.33, -0.33, 34.62], [-7.24, -2.31, 34.62], [-5.33, 5.62, 32.79], [-7.24, -0.33, 32.63], [-5.28, 5.62, 30.29], [-7.24, -0.3, 30.16], [-5.32, 5.59, 28.31], [-7.24, -2.3, 28.33], [-5.34, -0.32, 28.3], [-7.32, -0.42, 26.54], [-9.15, 1.78, 26.44], [-5.33, 1.65, 42.87], [-7.23, 3.64, 42.7], [-5.33, 1.66, 40.93], [-7.24, 1.65, 40.91], [-5.33, 3.63, 40.92], [-7.24, 3.64, 39.07], [-5.33, 1.65, 38.92], [-7.24, 3.64, 36.61], [-5.33, 1.65, 36.45], [-7.24, 3.64, 34.62], [-5.33, 3.64, 34.62], [-7.24, 1.65, 34.62], [-5.33, 1.65, 32.79], [-7.24, 3.64, 32.63], [-5.32, 1.67, 30.31], [-7.22, 3.59, 30.17], [-5.36, 1.64, 28.29], [-7.25, 1.66, 28.38], [-5.33, 3.65, 28.3], [-7.25, 3.67, 26.51], [-9.15, -2.36, 26.39]], "relaxed_positions_A": [[-6.86, 1.32, 7.53], [-9.15, 2.65, 8.39], [-11.44, -3.96, 9.36], [-9.16, 2.64, 11.22], [-11.45, 3.97, 12.15], [-6.87, 1.32, 13.08], [-11.45, 3.97, 14.95], [-6.87, 1.32, 15.89], [-9.16, 2.64, 16.82], [-6.87, 1.32, 18.69], [-9.16, 2.63, 19.64], [-11.41, 3.97, 20.56], [-9.15, 2.58, 22.52], [-9.16, 0.0, 23.47], [-6.5, 1.48, 24.28], [-2.28, 1.32, 7.53], [-4.57, 2.65, 8.39], [-6.86, 3.97, 9.36], [-4.59, 2.64, 11.22], [-6.87, 3.97, 12.15], [-2.29, 1.32, 13.08], [-6.87, 3.97, 14.95], [-2.29, 1.32, 15.89], [-4.58, 2.64, 16.82], [-2.29, 1.32, 18.69], [-4.59, 2.64, 19.6], [-6.9, 3.97, 20.56], [-4.57, 2.66, 22.36], [-4.44, 0.02, 23.34], [-2.07, 1.43, 24.18], [-4.57, 5.29, 7.53], [-6.86, -1.32, 8.39], [-9.15, 0.01, 9.36], [-6.87, -1.33, 11.22], [-9.16, 0.0, 12.15], [-4.58, 5.29, 13.08], [-9.16, 0.0, 14.95], [-4.58, 5.29, 15.89], [-6.87, -1.32, 16.82], [-4.58, 5.29, 18.69], [-6.87, -1.31, 19.63], [-9.16, 0.01, 20.59], [-6.89, -1.25, 22.4], [-6.91, 3.98, 23.34], [-4.79, 5.4, 24.19], [-9.15, -2.64, 7.53], [-11.44, -1.32, 8.39], [-2.28, 3.97, 9.36], [-0.01, 2.64, 11.22], [-2.29, 3.97, 12.15], [-9.16, -2.64, 13.08], [-2.29, 3.97, 14.95], [-9.16, -2.64, 15.89], [0.0, 2.64, 16.82], [-9.16, -2.64, 18.69], [-11.45, -1.31, 19.63], [-2.31, 3.97, 20.53], [-11.43, -1.25, 22.4], [-11.4, 3.97, 23.34], [-9.15, -2.58, 24.18], [-11.44, 1.32, 7.53], [-2.28, 6.61, 8.39], [-4.57, 0.01, 9.36], [-2.3, 6.61, 11.22], [-4.58, 0.0, 12.15], [0.0, 5.29, 13.08], [-4.58, 0.0, 14.95], [0.0, 5.29, 15.89], [-2.29, 6.61, 16.82], [0.0, 5.29, 18.69], [-2.28, 6.61, 19.6], [-4.56, 0.0, 20.53], [-2.29, 6.62, 22.36], [-2.42, 3.98, 23.34], [-0.35, 5.44, 24.28], [-9.15, 1.65, 42.88], [-11.05, 3.64, 42.72], [-9.15, 1.66, 40.95], [-11.06, 1.65, 40.93], [-9.15, 3.63, 40.94], [-11.06, 3.64, 39.09], [-9.15, 1.65, 38.94], [-11.06, 3.63, 36.63], [-9.15, 1.65, 36.47], [-11.06, 3.63, 34.64], [-9.15, 3.63, 34.64], [-11.06, 1.65, 34.64], [-9.15, 1.65, 32.8], [-11.06, 3.63, 32.65], [-9.15, 1.65, 30.39], [-11.08, 3.59, 30.2], [-9.15, 1.65, 28.33], [-11.05, 1.65, 28.42], [-9.15, 3.66, 28.43], [-11.06, 3.68, 26.54], [-1.54, 1.66, 26.38], [-9.15, -2.32, 42.88], [-11.05, -0.33, 42.72], [-9.15, -2.31, 40.95], [-11.06, -2.32, 40.93], [-9.15, -0.33, 40.94], [-11.06, -0.33, 39.09], [-9.15, -2.32, 38.94], [-11.06, -0.33, 36.63], [-9.15, -2.32, 36.47], [-11.06, -0.33, 34.64], [-9.15, -0.33, 34.64], [-11.06, -2.32, 34.64], [-9.15, -2.32, 32.8], [-11.06, -0.33, 32.65], [-9.15, -2.27, 30.36], [-11.06, -0.31, 30.19], [-9.15, -2.36, 28.42], [-11.06, -2.31, 28.35], [-9.15, -0.33, 28.33], [-10.99, -0.42, 26.58], [-1.37, 5.61, 26.38], [-1.52, 5.61, 42.88], [-3.42, -0.33, 42.72], [-1.52, 5.62, 40.95], [-3.43, 5.61, 40.93], [-1.52, -0.33, 40.94], [-3.43, -0.33, 39.09], [-1.52, 5.61, 38.94], [-3.43, -0.33, 36.63], [-1.52, 5.62, 36.47], [-3.43, -0.33, 34.64], [-1.52, -0.33, 34.64], [-3.43, 5.62, 34.64], [-1.52, 5.62, 32.8], [-3.43, -0.33, 32.65], [-1.54, 5.62, 30.34], [-3.43, -0.34, 30.18], [-1.5, 5.61, 28.31], [-3.41, 5.62, 28.29], [-1.52, -0.33, 28.33], [-3.52, -0.33, 26.52], [-5.47, 1.66, 26.38], [-1.52, 1.65, 42.88], [-3.42, 3.64, 42.72], [-1.52, 1.66, 40.95], [-3.43, 1.65, 40.93], [-1.52, 3.63, 40.94], [-3.43, 3.64, 39.09], [-1.52, 1.65, 38.94], [-3.43, 3.63, 36.63], [-1.52, 1.65, 36.47], [-3.43, 3.63, 34.64], [-1.52, 3.63, 34.64], [-3.43, 1.65, 34.64], [-1.52, 1.65, 32.8], [-3.43, 3.63, 32.65], [-1.56, 1.65, 30.33], [-3.42, 3.63, 30.18], [-1.53, 1.63, 28.35], [-3.44, 1.65, 28.29], [-1.52, 3.63, 28.33], [-3.34, 3.62, 26.52], [-5.32, 5.63, 26.38], [-5.34, 5.61, 42.88], [-7.24, -0.33, 42.72], [-5.33, 5.62, 40.95], [-7.24, -2.32, 40.93], [-5.34, -0.33, 40.94], [-7.24, -0.33, 39.09], [-5.34, 5.61, 38.94], [-7.24, -0.33, 36.63], [-5.33, 5.62, 36.47], [-7.24, -0.33, 34.64], [-5.33, -0.33, 34.64], [-7.24, -2.32, 34.64], [-5.33, 5.62, 32.8], [-7.24, -0.33, 32.65], [-5.29, 5.62, 30.33], [-7.24, -0.31, 30.19], [-5.32, 5.59, 28.35], [-7.24, -2.31, 28.36], [-5.34, -0.33, 28.33], [-7.31, -0.43, 26.58], [-9.15, 1.76, 26.47], [-5.34, 1.65, 42.88], [-7.24, 3.64, 42.72], [-5.33, 1.66, 40.95], [-7.24, 1.65, 40.93], [-5.34, 3.63, 40.94], [-7.24, 3.64, 39.09], [-5.34, 1.65, 38.94], [-7.24, 3.63, 36.63], [-5.33, 1.65, 36.47], [-7.24, 3.63, 34.64], [-5.33, 3.63, 34.64], [-7.24, 1.65, 34.64], [-5.33, 1.65, 32.8], [-7.24, 3.63, 32.65], [-5.32, 1.66, 30.34], [-7.23, 3.59, 30.2], [-5.36, 1.64, 28.32], [-7.25, 1.65, 28.41], [-5.33, 3.64, 28.33], [-7.24, 3.67, 26.54], [-9.15, -2.36, 26.42]], "largest_force_eV_per_A": 0.07}, "run_times": ["structure search with the learned potential PET-MAD and D3 (201 atoms): 286 s on 16 vCPUs (AMD EPYC).", "r²SCAN+rVV10 potentials and edges of a bulk crystal in our DFT code, 2 runs (3 to 7 atoms): 4 s each on 16 vCPUs (AMD EPYC).", "HSE06 band edges of a bulk crystal in our DFT code, 2 runs (3 to 7 atoms): 5 to 6 s each on 16 vCPUs (AMD EPYC).", "r²SCAN+rVV10 relaxation of a slab in our DFT code, 3 runs (75 to 201 atoms): 30 to 453 s each on 16 vCPUs (Intel Xeon).", "r²SCAN+rVV10 single point of a slab in our DFT code, 3 runs (75 to 201 atoms): 31 to 330 s each on 16 vCPUs (Intel Xeon)."]}